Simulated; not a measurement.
{"series": "Single impacts of Ar at 35 eV on Si(100)-(2×1), with one F on each dimer atom, along the normal", "what_changes": "the aim", "about": "These values are gathered from the members' own records, and the series may have further members that aren't given here. A pair of members is compared in the methods that have both. The methods disagree on it if two put it in opposite orders, each by more than any stated margin, and it's otherwise too close to tell if one is within that margin. Signs are counted likewise. A percentage is null where the mean size is within the margin. Agreement between methods doesn't show that they're right.", "quantities": [{"quantity": "the share of its energy that the projectile takes away, in %", "methods_and_checks": ["Each value is from one trajectory of a neutral atom into a slab at rest, by Born–Oppenheimer dynamics in VASP in the functional that is named. It hasn't been checked against measurements. The periodic cells are small, which can change what leaves and the damage. Such cells were tested against much larger ones with Ar, on a learned potential. Where either cell lost an atom off its top, both lost as many in about 70%. The counts of broken bonds differed by 28% of their mean. Bonds are judged by distance."], "members": [{"member": "a point 0.1 Å from the highest Si atom", "note": "In r²SCAN: The Ar is reflected, and keeps 0.81 eV (2.3% of its energy). Nothing else leaves within 378 fs. Once relaxed, atoms of the slab that have moved by over 1 Å: 1 F (it began 1.5 Å above the host's top). The furthest move is 7.46 Å. Bonds between its remaining atoms that are broken: 1 Si–F and 1 Si–Si. New ones: 2 Si–F (1.68 to 2.06 Å). Its own record lists a doubt.", "r²SCAN": 2.3}, {"member": "a point 0.1 Å from the highest atom, which is F", "note": "In r²SCAN: The Ar is reflected, and keeps 0.39 eV (1.1% of its energy). Nothing else leaves within 536 fs. Once relaxed, atoms of the slab that have moved by over 1 Å: 1 F (it began 1.5 Å above the host's top). The furthest move is 7.47 Å. Bonds between its remaining atoms that are broken: 1 Si–F and 1 Si–Si. New ones: 2 Si–F (1.76 Å). Its own record lists a doubt.", "r²SCAN": 1.1}, {"member": "a point 0.1 Å from the middle of the widest gap between the top atoms", "note": "In r²SCAN: The Ar hasn't left by the end, when it's 3.4 Å beneath the host's top, with 0.0 eV of kinetic energy. Knocked out through the back: Si. The impact reaches the slab's back, so the slab wasn't relaxed. Its own record lists a doubt.", "r²SCAN": 0.0}, {"member": "point 1 of an evenly scattered sequence", "note": "In r²SCAN: The Ar is still trapped at the end, and once relaxed lies 2.5 Å beneath the host's top, 2.57 Å from the nearest Si. Nothing leaves within 571 fs. Once relaxed, atoms of the slab that have moved by over 1 Å: 3 Si (the deepest began 3.8 Å beneath the host's top). The furthest move is 1.36 Å. Bonds between its remaining atoms that are broken: 3 Si–Si. New ones: 2 Si–Si (2.34 to 2.47 Å).", "r²SCAN": 0.0}]}, {"quantity": "the projectile's greatest depth beneath the host's highest atom, in Å", "methods_and_checks": ["Each value is from one trajectory of a neutral atom into a slab at rest, by Born–Oppenheimer dynamics in VASP in the functional that is named. It hasn't been checked against measurements."], "members": [{"member": "a point 0.1 Å from the highest Si atom", "note": "Its own record lists a doubt.", "r²SCAN": -0.67}, {"member": "a point 0.1 Å from the highest atom, which is F", "note": "Its own record lists a doubt.", "r²SCAN": -1.05}, {"member": "a point 0.1 Å from the middle of the widest gap between the top atoms", "note": "Its own record lists a doubt.", "r²SCAN": 3.69}, {"member": "point 1 of an evenly scattered sequence", "r²SCAN": 4.48}]}, {"quantity": "the greatest kinetic energy of any of the slab's atoms, in eV", "methods_and_checks": ["Each value is from one trajectory of a neutral atom into a slab at rest, by Born–Oppenheimer dynamics in VASP in the functional that is named. It hasn't been checked against measurements."], "members": [{"member": "a point 0.1 Å from the highest Si atom", "note": "Its own record lists a doubt.", "r²SCAN": 20.27}, {"member": "a point 0.1 Å from the highest atom, which is F", "note": "Its own record lists a doubt.", "r²SCAN": 16.62}, {"member": "a point 0.1 Å from the middle of the widest gap between the top atoms", "note": "Its own record lists a doubt.", "r²SCAN": 21.49}, {"member": "point 1 of an evenly scattered sequence", "r²SCAN": 11.95}]}, {"quantity": "the potential energy at the step with the greatest force on the projectile, in eV", "methods_and_checks": ["Single points in VASP on structures from one r²SCAN trajectory for each member, counted from the slab at rest and the projectile far away. All the methods share those structures, and what an impact leaves is partly chance, so their agreement doesn't make a jump between members a trend. No such energy has been checked against a measurement."], "members": [{"member": "a point 0.1 Å from the highest Si atom", "note": "Its own record lists a doubt.", "r²SCAN": 11.51, "r²SCAN+rVV10": 11.39, "PBEsol": 10.94, "RPBE": 11.83}, {"member": "a point 0.1 Å from the highest atom, which is F", "note": "Its own record lists a doubt.", "r²SCAN": 15.97, "r²SCAN+rVV10": 15.86, "PBEsol": 15.31, "RPBE": 16.27}, {"member": "a point 0.1 Å from the middle of the widest gap between the top atoms", "note": "Its own record lists a doubt.", "r²SCAN": 18.2, "r²SCAN+rVV10": 18.02, "PBEsol": 17.23, "RPBE": 18.68}, {"member": "point 1 of an evenly scattered sequence", "r²SCAN": 18.33, "r²SCAN+rVV10": 18.11, "PBEsol": 17.2, "RPBE": 18.99, "HSE06": 18.54}], "agreement": {"margin": 0.2, "all methods": {"on_each_member's_sign": {"agree": 4, "disagree": 0}, "on_each_pair's_order": {"agree": 5, "disagree": 0, "too_close_to_tell": 1}}, "r²SCAN+rVV10 against r²SCAN": {"on_each_member's_sign": {"agree": 4, "disagree": 0}, "on_each_pair's_order": {"agree": 5, "disagree": 0, "too_close_to_tell": 1}, "mean_difference": -0.157, "mean_absolute_difference_as_percent_of_the_mean_size": 1.0, "mean_absolute_difference_in_changes_between_members_as_percent_of_their_mean_size": 1.7}, "PBEsol against r²SCAN": {"on_each_member's_sign": {"agree": 4, "disagree": 0}, "on_each_pair's_order": {"agree": 5, "disagree": 0, "too_close_to_tell": 1}, "mean_difference": -0.832, "mean_absolute_difference_as_percent_of_the_mean_size": 5.2, "mean_absolute_difference_in_changes_between_members_as_percent_of_their_mean_size": 8.8}, "RPBE against r²SCAN": {"on_each_member's_sign": {"agree": 4, "disagree": 0}, "on_each_pair's_order": {"agree": 5, "disagree": 0, "too_close_to_tell": 1}, "mean_difference": 0.44, "mean_absolute_difference_as_percent_of_the_mean_size": 2.7, "mean_absolute_difference_in_changes_between_members_as_percent_of_their_mean_size": 5.5}}}, {"quantity": "the lasting energy of the relaxed slab and of all that left it, in eV", "methods_and_checks": ["Single points in VASP on structures from one r²SCAN trajectory for each member, counted from the slab at rest and the projectile far away. All the methods share those structures, and what an impact leaves is partly chance, so their agreement doesn't make a jump between members a trend. No such energy has been checked against a measurement. The periodic cells are small, which can change what leaves and the damage. Such cells were tested against much larger ones with Ar, on a learned potential. Where either cell lost an atom off its top, both lost as many in about 70%. The counts of broken bonds differed by 28% of their mean. Bonds are judged by distance."], "members": [{"member": "a point 0.1 Å from the highest Si atom", "note": "One k-point couples the damage to its periodic images, so each method's value includes +0.22 eV, by which a shifted 2×2 mesh changes r²SCAN's on the same structures. Its own record lists a doubt.", "r²SCAN": 3.54, "r²SCAN+rVV10": 3.5, "PBEsol": 3.29, "RPBE": 3.58}, {"member": "a point 0.1 Å from the highest atom, which is F", "note": "One k-point couples the damage to its periodic images, so each method's value includes +0.17 eV, by which a shifted 2×2 mesh changes r²SCAN's on the same structures. Its own record lists a doubt.", "r²SCAN": 3.28, "r²SCAN+rVV10": 3.24, "PBEsol": 2.94, "RPBE": 3.18}, {"member": "a point 0.1 Å from the middle of the widest gap between the top atoms", "note": "The impact reaches the slab's back, so the slab wasn't relaxed. Its own record lists a doubt."}, {"member": "point 1 of an evenly scattered sequence", "note": "One k-point couples the damage to its periodic images, so each method's value includes +0.33 eV, by which a shifted 2×2 mesh changes r²SCAN's on the same structures.", "r²SCAN": 6.3, "r²SCAN+rVV10": 6.14, "PBEsol": 5.41, "RPBE": 6.1}], "agreement": {"margin": 0.3, "all methods": {"on_each_member's_sign": {"agree": 3, "disagree": 0}, "on_each_pair's_order": {"agree": 2, "disagree": 0, "too_close_to_tell": 1}}, "r²SCAN+rVV10 against r²SCAN": {"on_each_member's_sign": {"agree": 3, "disagree": 0}, "on_each_pair's_order": {"agree": 2, "disagree": 0, "too_close_to_tell": 1}, "mean_difference": -0.08, "mean_absolute_difference_as_percent_of_the_mean_size": 1.8, "mean_absolute_difference_in_changes_between_members_as_percent_of_their_mean_size": 4.0}, "PBEsol against r²SCAN": {"on_each_member's_sign": {"agree": 3, "disagree": 0}, "on_each_pair's_order": {"agree": 2, "disagree": 0, "too_close_to_tell": 1}, "mean_difference": -0.493, "mean_absolute_difference_as_percent_of_the_mean_size": 11.3, "mean_absolute_difference_in_changes_between_members_as_percent_of_their_mean_size": 21.2}, "RPBE against r²SCAN": {"on_each_member's_sign": {"agree": 3, "disagree": 0}, "on_each_pair's_order": {"agree": 2, "disagree": 0, "too_close_to_tell": 1}, "mean_difference": -0.0867, "mean_absolute_difference_as_percent_of_the_mean_size": 2.6, "mean_absolute_difference_in_changes_between_members_as_percent_of_their_mean_size": 7.9}}}]}